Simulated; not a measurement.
{"material": "amorphous Si₇₅Al₁₀La₈Mg₇ oxide", "family": "silicate, aluminate and oxynitride glasses", "design": {"Al": 10, "Mg": 7, "Sr": 0, "La": 8, "Y": 0, "Sc": 0, "Ta": 0, "Ti": 0, "nitrogen": 0}, "nominal_atomic_percent": {"Si": 26.41, "Al": 3.52, "La": 2.82, "Mg": 2.46, "O": 64.79}, "method": "One small cell of this glass, which a learned potential quenched from the melt. r²SCAN in the DFT code relaxed the atoms without spin, in a cell whose volume the potential had set, and HSE06 was run on the result. A gap lies between a cell's highest filled and lowest empty levels at Γ, so tail and defect states count. The formation energy is from the elements' crystals and O₂ and N₂ molecules, with no correction. The quench is many orders of magnitude faster than any real melt's, and the glass has no hydrogen or pores, so a deposited film may be denser or lighter. This composition may crystallise or unmix when it is really melted.", "check_against_measurements": "None of these values has been checked against measurements.", "atoms_in_the_cell": {"Al": 3, "La": 3, "Mg": 2, "O": 53, "Si": 21}, "shows_crystalline_order": false, "formation_energy_ev_per_atom": -3.015, "r2scan_gap_ev": 4.763, "hse06_gap_ev": 5.961, "relaxation": {"converged": true, "steps": 9, "energy_change_ev": -0.099, "largest_force_left_ev_per_angstrom": 0.025}, "structure_from_the_learned_potential": {"cubic_cell_side_angstrom": 10.682, "positions_angstrom": {"Al": [[4.649, 7.523, 4.702], [6.965, 5.938, 3.062], [9.389, 6.977, 7.471]], "La": [[10.232, 1.056, 6.722], [9.698, 9.47, 10.124], [6.382, 3.354, 6.107]], "Mg": [[3.342, 1.887, 7.084], [5.996, 0.046, 6.687]], "O": [[6.072, 5.23, 1.783], [9.434, 5.478, 8.239], [10.219, 5.017, 4.451], [8.482, 6.819, 2.302], [2.694, 3.446, 9.552], [0.006, 1.33, 1.828], [4.228, 6.962, 3.166], [2.817, 8.227, 7.839], [10.104, 7.36, 0.239], [4.801, 2.914, 1.221], [0.553, 9.868, 8.241], [0.014, 3.586, 9.51], [8.108, 3.346, 8.913], [9.165, 2.885, 3.285], [2.634, 1.418, 1.581], [5.046, 4.607, 10.032], [4.48, 3.471, 7.613], [4.175, 6.633, 6.09], [5.95, 1.106, 5.151], [8.201, 7.99, 8.491], [10.609, 8.432, 2.881], [7.364, 1.362, 7.301], [1.049, 3.253, 3.25], [0.039, 1.118, 4.544], [8.556, 9.411, 1.474], [2.172, 7.605, 1.707], [5.427, 7.386, 8.213], [1.443, 2.171, 7.648], [7.535, 4.73, 4.205], [8.358, 8.84, 4.149], [3.461, 5.246, 1.338], [8.457, 6.905, 6.01], [6.25, 9.694, 8.993], [8.82, 5.03, 0.115], [4.575, 0.651, 8.054], [9.169, 0.891, 9.05], [4.767, 0.901, 2.828], [6.583, 1.43, 9.795], [1.163, 9.899, 0.981], [1.68, 9.674, 5.972], [3.358, 5.755, 8.432], [4.616, 3.128, 4.597], [4.203, 9.174, 5.058], [0.284, 7.596, 7.118], [8.821, 3.177, 5.886], [1.178, 1.341, 10.127], [3.296, 0.893, 5.113], [4.552, 0.398, 0.151], [6.422, 7.214, 4.348], [1.965, 5.711, 3.513], [2.193, 9.715, 3.389], [10.663, 5.299, 1.89], [6.805, 8.881, 6.465]], "Si": [[1.277, 0.871, 0.968], [5.391, 0.382, 9.438], [4.229, 1.435, 1.398], [9.567, 6.119, 1.059], [3.91, 7.025, 7.615], [2.976, 6.361, 2.404], [3.924, 4.313, 8.894], [1.343, 8.776, 7.341], [7.831, 1.745, 8.812], [10.588, 2.071, 3.271], [2.826, 9.986, 4.856], [8.99, 8.484, 2.674], [4.662, 1.56, 4.307], [6.679, 8.386, 8.11], [9.284, 4.386, 9.36], [7.582, 7.97, 5.255], [0.658, 4.823, 3.278], [1.307, 2.68, 9.202], [1.368, 8.877, 2.27], [8.96, 3.973, 4.501], [4.888, 4.517, 0.977]]}}, "structure_relaxed_by_dft": {"cubic_cell_side_angstrom": 10.682, "positions_angstrom": {"Al": [[4.657, 7.517, 4.699], [6.988, 5.935, 3.038], [9.387, 6.95, 7.485]], "La": [[10.172, 1.13, 6.715], [9.706, 9.492, 10.116], [6.356, 3.374, 6.077]], "Mg": [[3.302, 1.866, 7.085], [5.995, 0.056, 6.703]], "O": [[6.091, 5.23, 1.766], [9.408, 5.455, 8.26], [10.223, 5.046, 4.446], [8.5, 6.821, 2.291], [2.669, 3.458, 9.577], [0.028, 1.324, 1.857], [4.227, 6.981, 3.155], [2.815, 8.207, 7.792], [10.094, 7.36, 0.202], [4.81, 2.906, 1.243], [0.566, 9.894, 8.217], [10.668, 3.556, 9.516], [8.09, 3.34, 8.937], [9.199, 2.921, 3.281], [2.65, 1.427, 1.593], [5.034, 4.586, 10.029], [4.446, 3.436, 7.633], [4.254, 6.607, 6.099], [5.915, 1.123, 5.181], [8.213, 8.006, 8.491], [10.635, 8.404, 2.885], [7.342, 1.406, 7.296], [1.073, 3.283, 3.252], [0.062, 1.161, 4.56], [8.586, 9.435, 1.502], [2.176, 7.584, 1.68], [5.424, 7.413, 8.24], [1.422, 2.174, 7.67], [7.543, 4.73, 4.188], [8.404, 8.813, 4.168], [3.476, 5.235, 1.355], [8.414, 6.871, 6.043], [6.282, 9.738, 8.944], [8.831, 5.013, 0.15], [4.537, 0.617, 8.05], [9.1, 0.863, 9.055], [4.785, 0.874, 2.83], [6.52, 1.465, 9.781], [1.17, 9.896, 0.986], [1.674, 9.628, 5.937], [3.361, 5.747, 8.426], [4.6, 3.133, 4.538], [4.202, 9.16, 5.066], [0.266, 7.597, 7.136], [8.822, 3.202, 5.879], [1.168, 1.333, 10.143], [3.277, 0.881, 5.088], [4.537, 0.38, 0.145], [6.437, 7.206, 4.327], [1.988, 5.732, 3.532], [2.221, 9.679, 3.373], [0.024, 5.339, 1.885], [6.806, 8.877, 6.456]], "Si": [[1.296, 0.865, 0.987], [5.365, 0.386, 9.425], [4.252, 1.415, 1.4], [9.588, 6.13, 1.045], [3.92, 7.018, 7.614], [2.982, 6.36, 2.404], [3.905, 4.298, 8.897], [1.331, 8.783, 7.331], [7.789, 1.753, 8.821], [10.613, 2.103, 3.278], [2.825, 9.967, 4.85], [9.022, 8.488, 2.672], [4.645, 1.56, 4.297], [6.692, 8.391, 8.119], [9.263, 4.371, 9.389], [7.583, 7.948, 5.26], [0.671, 4.852, 3.288], [1.295, 2.674, 9.22], [1.38, 8.854, 2.258], [8.972, 3.995, 4.496], [4.894, 4.508, 0.972]]}}, "run_times": ["a learned potential's quench at 7 K/ps in LAMMPS, 4 melts to a run, 4 runs (398 to 401 atoms): 4,288 to 4,398 s each on 4 vCPUs (AMD EPYC).", "a learned potential's quench of 6 small cells in LAMMPS (82 atoms): 217 s on 4 vCPUs (AMD EPYC).", "r²SCAN relaxation, 6 runs (77 to 82 atoms): 22 to 125 s each on 16 vCPUs (AMD EPYC, Intel Xeon).", "r²SCAN single point, 6 runs (77 to 82 atoms): 6 to 21 s each on 16 vCPUs (AMD EPYC, Intel Xeon).", "HSE06 single point, 6 runs (77 to 82 atoms): 27 to 77 s each on 16 vCPUs (AMD EPYC, Intel Xeon)."]}